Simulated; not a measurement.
{"formula": "Mo12PtSi3", "space_group": "Pmmm", "property": "Bader charges", "method": {"name": "r²SCAN, with Bader's analysis of the density", "program": "our DFT code", "known_error": "In our tests on over 100 crystals, our DFT code's and VASP's mean charges of an element differed by 0.01 e in the median, and by about 0.3 e at most, in perchlorates, where our DFT code's match a calculation with all the electrons."}, "notes": ["Sites are numbered by element in the order of the structure's list, and are given only where an element's atoms differ by 0.05 e or more.", "A Bader charge is not an oxidation state: in a salt it's usually smaller, and in an alloy it also counts how the atoms share the space.", "Our own script averages the atoms' charges, and gives any maximum of the density on a bond between two like atoms of a non-metal or metalloid to those atoms.", "Electrons between the atoms, as in an electride, count as an atom's unless the density has a maximum there.", "The values leave out spin–orbit coupling."], "values": {"mean_charges_e": {"Mo": 0.28, "Pt": -1.44, "Si": -0.63}, "charges_of_unlike_sites_e": {"Mo1": 0.36, "Mo2": 0.21, "Mo3": 0.36, "Mo4": 0.2, "Mo5": 0.27}, "mean_basin_volumes_Å3": {"Mo": 14.5, "Pt": 18.6, "Si": 14.7}}, "structure": {"cell": {"a": 4.908, "b": 4.915, "c": 9.83}, "sites": [["Mo", "2m", 0, 0.2426, 0], ["Mo", "2n", 0, 0.2506, 0.5], ["Mo", "2s", 0.5, 0, 0.1288], ["Mo", "2s", 0.5, 0, 0.3764], ["Mo", "4x", 0.2462, 0.5, 0.2536], ["Pt", "1f", 0.5, 0.5, 0], ["Si", "1h", 0.5, 0.5, 0.5], ["Si", "2q", 0, 0, 0.2505]], "relaxed_in": "r²SCAN", "starting_structure": "a guess, made by putting other elements into another crystal's structure, and relaxing or resizing it with learned potentials"}, "ground_state": {"method": "r²SCAN", "program": "our DFT code", "energy_above_hull_meV_per_atom": 11, "magnetic_order": "none"}, "run_times": {"this_property": ["Our DFT code, r²SCAN single point with Bader charges (16 atoms, 392 k-points): 19 s on 16 vCPUs (AMD EPYC)."]}}